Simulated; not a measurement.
{"property": "how strain changes a point defect's energies", "host": "monoclinic HfO2", "formula": "HfO2", "defect": "S on a site of O paired with Ti on a site of Hf", "symbol": "S_O–Ti_Hf", "method": "Plane-wave PAW DFT, in a supercell of 144 sites with one k-point away from Γ, Gaussian smearing of 0.01 eV and no symmetry, at 0 K and without vibrations, dispersion or spin–orbit coupling. Each charge starts from its own lowest site, structure and spin, which a search of many sites, rebonded shapes and random moves had found in r²SCAN and HSE06, without strain and with an older build. HSE06 relaxed the atoms to 0.005 eV/Å without strain, and to 0.01 at each strain of the series. DD-r²SCAN and r²SCAN each moved the atoms again, without strain. Each method has its own lattice and elastic constants, and its cutoff's middle is 510 eV in HSE06, 570 eV in DD-r²SCAN and 570 eV in r²SCAN. DD-r²SCAN is a dielectric-dependent global hybrid on r²SCAN, whose 22.0% of exact exchange is the inverse of r²SCAN's optical permittivity. Each relaxed cell was searched for lower electronic states, with an open shell's net spin held. A strained one starts from the unstrained structure and magnetic order, so another form may come lower under strain. Dipoles come from the stress less the perfect supercell's, averaged over the defect's own symmetry. Charged formation energies have Kumagai and Oba's correction, with r²SCAN's static permittivity and its slope in the strain. Their dipoles take the band edge's own slope, in place of the program's estimated offset.", "known_error": "Against measurements, and as a share of their mean size, HSE06 missed the volumes of 12 dopants in Si, Ge, GaAs and diamond by 20% on average, the pressure shifts of 16 levels in Si, Ge, GaAs and InP by 19%, and the traceless dipoles of 6 defects in Si and diamond by 26%, with every clear sign right. Most of those levels' shifts are largely the band's own. No other host was checked, and so no oxide or nitride.", "definitions": "Strain and stress are positive in tension. The conventional cell's a lies along x and its b in the plane of x and y, and tensors are listed as xx, yy, zz, yz, xz and xy. The elastic dipole is minus the formation energy's slope in the strain, with the atoms' chemical potentials fixed. The relaxation volume is that energy's slope in the pressure, where 1 Å³ is 6.24 meV/GPa. It's the crystal's change of volume at a fixed number of sites. An atom's listed neighbours are only its nearest, and may leave out bonds that are over about a tenth longer. A charged defect's values depend on where its electrons go, and have the Fermi level tied to the valence band's top unless they name the conduction band. Where a strain splits either edge, dipoles and slopes take its mean, while the series takes the highest valence state and the lowest conduction one. Under biaxial strain the crystal is a film on the named plane with a free face, and under uniaxial stress a bar along the named direction with free sides, both by linear elasticity. The values hold only for the printed form and its copies under the host's symmetry. Any form on an unlike site or along an unlike bond wasn't strained, though it can lie close in energy and have slopes of the other sign.", "notes": ["By the search it can also take the charge +2, +4 and +6, at which it wasn't strained.", "All the methods share a supercell and k-point that needn't have the host's symmetry. Where an unpaired electron has nearly equal orbitals to choose from, that can pick one or turn the dipole."], "host_crystal": {"space_group": "P2_1/c", "a_b_c_Å": {"HSE06": [5.127, 5.174, 5.302], "DD-r²SCAN": [5.102, 5.164, 5.274], "r²SCAN": [5.113, 5.182, 5.295]}, "β_in_HSE06_degrees": 99.6, "volume_per_atom_Å3": {"HSE06": 11.56, "DD-r²SCAN": 11.42, "r²SCAN": 11.53}, "bulk_modulus_GPa": {"HSE06": 209, "DD-r²SCAN": 202, "r²SCAN": 195}, "elastic_constants_in_HSE06_GPa": {"C11": 358, "C12": 180, "C13": 107, "C15": 45, "C22": 421, "C23": 174, "C25": -9, "C33": 305, "C35": 2, "C44": 97, "C46": -11, "C55": 101, "C66": 141}, "band_gap_eV": {"HSE06": 5.72, "DD-r²SCAN": 6.59, "r²SCAN": 4.59}, "gap_under_pressure_meV_per_GPa": {"HSE06": 0.4, "DD-r²SCAN": 7.8, "r²SCAN": 5.4}, "dipole_to_add_per_unit_charge_for_the_conduction_band_in_HSE06_eV": [0.9, 1.7, -2.1, 0.0, -2.7, 0.0]}, "states": [{"charge": 0, "net_spin_μB": 0, "structure_in_HSE06": {"point_group_within_0.1_Å": "1", "in_words": "One Ti has 4 O at 1.80 to 2.01 Å and 1 S at 2.30 Å, and lies 0.47 Å from a site of Hf, which in the perfect crystal has 7 neighbours at a mean 2.15 Å. One S has 1 Ti at 2.30 Å, 3 Hf at 2.48 to 2.49 Å and 2 O at 2.73 to 2.75 Å, and lies 0.35 Å from a site of O, which in the perfect crystal has 4 neighbours at a mean 2.20 Å. The host's other largest moves are O by 0.36 Å.", "nearest_atoms_Å": ["Ti 0.34 0.73 0.82", "S -0.35 -0.73 -0.82", "O 1.17 2.01 -0.13", "O 0.89 1.19 2.53", "O 1.81 -0.52 0.88", "O -1.35 1.61 1.46", "Hf -1.78 0.17 -2.64", "Hf 0.56 -2.59 -2.21", "Hf -2.22 -2.07 0.14", "O -1.23 1.79 -1.35"]}, "Bader_charges_and_volumes_in_HSE06": "Ti +2.33 e and 7.1 Å³; S -1.13 e and 19.7 Å³; the perfect host's Hf +2.77 e and 9.8 Å³; the perfect host's O -1.39 e and 12.5 Å³", "elastic_dipole_eV": {"HSE06": [11.9, 12.3, 18.1, 2.5, 4.0, -4.5], "DD-r²SCAN": [12.2, 12.2, 19.0, 3.0, 4.5, -5.4], "r²SCAN": [12.1, 12.4, 18.0, 2.6, 3.9, -4.8]}, "relaxation_volume_Å3": {"HSE06": 10.9, "DD-r²SCAN": 11.6, "r²SCAN": 11.7}, "slopes_of_the_formation_energy": {"meV_per_%_of_biaxial_strain": {"(0 0 1)": {"HSE06": -61, "DD-r²SCAN": -50, "r²SCAN": -61}}, "meV_per_%_of_strain_under_uniaxial_stress": {"[1 0 0]": {"HSE06": -29, "DD-r²SCAN": -37, "r²SCAN": -36}}}}, {"charge": -1, "net_spin_μB": 1, "structure_in_HSE06": {"point_group_within_0.04_Å": "1", "in_words": "One Ti has 5 O at 1.91 to 2.19 Å and 1 S at 2.31 Å, and lies 0.49 Å from a site of Hf, which in the perfect crystal has 7 neighbours at a mean 2.15 Å. One S has 1 Ti at 2.31 Å, 2 Hf at 2.40 to 2.49 Å and 1 O at 2.73 Å, and lies 0.55 Å from a site of O, which in the perfect crystal has 3 neighbours at a mean 2.08 Å. The host's other largest moves are O by 0.40 Å and O by 0.33 Å. The largest moments, in μB, are 0.85 on Ti.", "nearest_atoms_Å": ["Ti -0.45 -1.02 0.30", "S 0.46 1.00 -0.32", "O 1.27 -1.83 0.35", "O -1.63 -2.34 1.26", "O -1.12 -2.11 -1.39", "O 0.21 -0.25 2.15", "O -2.04 0.34 0.97", "Hf 2.64 2.02 -0.43", "Hf -0.02 1.53 -2.71", "O -1.72 0.54 -1.91"]}, "Bader_charges_and_volumes_in_HSE06": "Ti +2.02 e and 8.3 Å³; S -1.18 e and 21.1 Å³", "elastic_dipole_eV": {"HSE06": [13.3, 13.5, 4.9, -6.2, 3.7, 4.1], "DD-r²SCAN": [14.4, 13.7, 5.8, -6.3, 3.7, 4.3], "r²SCAN": [13.6, 13.0, 5.7, -5.9, 3.5, 3.8]}, "relaxation_volume_Å3": {"HSE06": 6.7, "DD-r²SCAN": 7.0, "r²SCAN": 7.1}, "relaxation_volume_with_the_Fermi_level_at_the_conduction_band_Å3": {"HSE06": 6.6, "DD-r²SCAN": 5.8, "r²SCAN": 6.2}, "slopes_of_the_formation_energy": {"meV_per_%_of_biaxial_strain": {"(0 0 1)": {"HSE06": -210, "DD-r²SCAN": -215, "r²SCAN": -200}}, "meV_per_%_of_strain_under_uniaxial_stress": {"[1 0 0]": {"HSE06": -57, "DD-r²SCAN": -66, "r²SCAN": -62}}}}, {"charge": -2, "net_spin_μB": 2, "structure_in_HSE06": {"point_group_within_0.04_Å": "1", "in_words": "One Ti has 6 O at 2.16 to 2.30 Å and 1 S at 2.33 Å, and lies 0.29 Å from a site of Hf, which in the perfect crystal has 7 neighbours at a mean 2.15 Å. One S has 1 Ti at 2.33 Å, 1 Hf at 2.36 Å, 1 Hf at 2.52 Å, 3 O at 2.68 to 2.77 Å and 1 Hf at 3.08 Å, and lies 0.71 Å from a site of O, which in the perfect crystal has 3 neighbours at a mean 2.08 Å. The host's other largest moves are O by 0.41 Å and O by 0.36 Å. The largest moments, in μB, are 1.51 on Ti.", "nearest_atoms_Å": ["Ti 1.08 0.42 -0.15", "S -1.07 -0.44 0.13", "O 2.61 1.49 -1.23", "O -0.19 2.07 0.51", "O 0.15 0.92 -2.08", "O 2.09 1.39 1.57", "O 1.99 -1.30 -1.34", "O 1.54 -1.25 1.37", "Hf -2.20 -2.49 0.38", "Hf -1.58 -0.09 -2.31", "O -3.22 -1.31 -1.34", "O -1.50 -1.93 2.43", "Hf -2.48 -0.20 2.86"]}, "Bader_charges_and_volumes_in_HSE06": "Ti +1.62 e and 9.7 Å³; S -1.19 e and 20.7 Å³", "elastic_dipole_eV": {"HSE06": [15.7, 16.2, -2.3, -3.5, 0.6, 5.2], "DD-r²SCAN": [17.4, 16.4, -0.3, -3.5, 0.7, 5.3], "r²SCAN": [16.0, 14.9, -0.4, -3.4, 0.2, 5.4]}, "relaxation_volume_Å3": {"HSE06": 5.5, "DD-r²SCAN": 6.2, "r²SCAN": 6.1}, "relaxation_volume_with_the_Fermi_level_at_the_conduction_band_Å3": {"HSE06": 5.4, "DD-r²SCAN": 3.7, "r²SCAN": 4.3}, "slopes_of_the_formation_energy": {"meV_per_%_of_biaxial_strain": {"(0 0 1)": {"HSE06": -337, "DD-r²SCAN": -338, "r²SCAN": -311}}, "meV_per_%_of_strain_under_uniaxial_stress": {"[1 0 0]": {"HSE06": -95, "DD-r²SCAN": -104, "r²SCAN": -100}}}}], "levels": [{"transition": "(0/-1)", "notes": ["These charges' lowest forms are different centres, on unlike sites, along unlike axes or with their parts exchanged. So this level and its shifts hold only if the defect can move from one to the other."], "above_the_valence_band_eV": {"HSE06": 3.84, "DD-r²SCAN": 4.1, "r²SCAN": 3.31}, "growth_of_its_distance_from_the_valence_band_meV_per_GPa": {"HSE06": -26, "DD-r²SCAN": -29, "r²SCAN": -29}, "growth_of_its_distance_from_the_conduction_band_meV_per_GPa": {"HSE06": 27, "DD-r²SCAN": 36, "r²SCAN": 34}}, {"transition": "(-1/-2)", "notes": ["These charges' lowest forms are different centres, on unlike sites, along unlike axes or with their parts exchanged. So this level and its shifts hold only if the defect can move from one to the other."], "above_the_valence_band_eV": {"HSE06": 5.24, "DD-r²SCAN": 5.64, "r²SCAN": 4.34}, "growth_of_its_distance_from_the_valence_band_meV_per_GPa": {"HSE06": -7, "DD-r²SCAN": -5, "r²SCAN": -6}, "growth_of_its_distance_from_the_conduction_band_meV_per_GPa": {"HSE06": 8, "DD-r²SCAN": 13, "r²SCAN": 12}}], "agreement_of_the_methods": "Each of the defect's volumes and slopes has 3 methods. Of the 15 that aren't close to zero, they agree on every sign, and their range is a median 12% of the largest size. They agree on the order of the charges' volumes.", "series_in_HSE06": {"hydrostatic_pressure": {"volume_change_%": [-1.5, 0.0, 1.5], "pressure_GPa": [3.05, 0.0, -3.16], "band_gap_eV": [5.732, 5.718, 5.723], "charge_0": {"change_in_formation_energy_meV": [209, 0, -218], "mean_distance_from_Ti_to_its_4_nearest_O_Å": [1.899, 1.898, 1.898], "mean_distance_from_S_to_its_1_nearest_Ti_Å": [2.283, 2.298, 2.315]}, "charge_-1": {"change_in_formation_energy_meV": [128, 0, -135], "mean_distance_from_Ti_to_its_4_nearest_O_Å": [2.03, 2.037, 2.046], "mean_distance_from_S_to_its_1_nearest_Ti_Å": [2.303, 2.305, 2.306]}, "charge_-2": {"change_in_formation_energy_meV": [112, 0, -103], "mean_distance_from_Ti_to_its_6_nearest_O_Å": [2.21, 2.224, 2.239], "mean_distance_from_S_to_its_1_nearest_Ti_Å": [2.328, 2.332, 2.334]}, "(0/-1)_between_different_centres_above_the_valence_band_eV": [3.759, 3.839, 3.923], "(-1/-2)_between_different_centres_above_the_valence_band_eV": [5.222, 5.239, 5.271]}, "biaxial_strain_on_(0 0 1)": {"strain_%": [-2.0, -1.0, 0.0, 1.0, 2.0], "stress_GPa": [-8.91, -4.41, 0.0, 4.24, 8.28], "volume_change_per_unit_strain": 1.08, "band_gap_eV": [5.882, 5.782, 5.718, 5.67, 5.63], "rise_of_the_valence_top_beyond_its_mean_slope_meV": [-37, -8, 0, -7, -28], "charge_0": {"change_in_formation_energy_meV": [46, 40, 0, -83, -209], "mean_distance_from_Ti_to_its_4_nearest_O_Å": [1.89, 1.895, 1.898, 1.903, 1.91], "mean_distance_from_S_to_its_1_nearest_Ti_Å": [2.288, 2.293, 2.298, 2.306, 2.316]}, "charge_-1": {"change_in_formation_energy_meV": [439, 214, 0, -209, -413], "mean_distance_from_Ti_to_its_4_nearest_O_Å": [2.024, 2.03, 2.037, 2.044, 2.049], "mean_distance_from_S_to_its_1_nearest_Ti_Å": [2.252, 2.279, 2.305, 2.33, 2.356]}, "charge_-2": {"change_in_formation_energy_meV": [737, 348, 0, -326, -636], "mean_distance_from_Ti_to_its_6_nearest_O_Å": [2.201, 2.212, 2.224, 2.235, 2.247], "mean_distance_from_S_to_its_1_nearest_Ti_Å": [2.303, 2.317, 2.332, 2.347, 2.363]}, "(0/-1)_between_different_centres_above_the_valence_band_eV": [4.232, 4.013, 3.839, 3.713, 3.635], "(-1/-2)_between_different_centres_above_the_valence_band_eV": [5.538, 5.374, 5.239, 5.122, 5.016]}, "uniaxial_stress_along_[1 0 0]": {"strain_%": [-1.0, 0.0, 1.0], "stress_GPa": [-2.48, 0.0, 2.59], "volume_change_per_unit_strain": 0.49, "band_gap_eV": [5.737, 5.718, 5.7], "charge_0": {"change_in_formation_energy_meV": [28, 0, -32], "mean_distance_from_Ti_to_its_4_nearest_O_Å": [1.898, 1.898, 1.899], "mean_distance_from_S_to_its_1_nearest_Ti_Å": [2.295, 2.298, 2.301]}, "charge_-1": {"change_in_formation_energy_meV": [55, 0, -58], "mean_distance_from_Ti_to_its_4_nearest_O_Å": [2.037, 2.037, 2.038], "mean_distance_from_S_to_its_1_nearest_Ti_Å": [2.305, 2.305, 2.305]}, "charge_-2": {"change_in_formation_energy_meV": [93, 0, -97], "mean_distance_from_Ti_to_its_6_nearest_O_Å": [2.222, 2.224, 2.226], "mean_distance_from_S_to_its_1_nearest_Ti_Å": [2.327, 2.332, 2.336]}, "(0/-1)_between_different_centres_above_the_valence_band_eV": [3.866, 3.839, 3.813], "(-1/-2)_between_different_centres_above_the_valence_band_eV": [5.277, 5.239, 5.2]}}, "run_times": ["HSE06 relaxation and search for lower states of the perfect supercell, in the DFT code (144 atoms): 42 s on one H200.", "HSE06 relaxation and search for lower states, in the DFT code, 3 runs (144 atoms): 44 to 68 s each on one H100.", "HSE06 relaxations and searches for lower states under strain of the perfect supercell, in the DFT code, 2 runs (144 atoms): 76 to 92 s each on one H200.", "HSE06 relaxations and searches for lower states under strain of the perfect supercell, in the DFT code (144 atoms): 138 s on one H100.", "HSE06 relaxations and searches for lower states under strain, in the DFT code, 3 runs (144 atoms): 290 to 473 s each on one H100.", "DD-r²SCAN relaxation and search for lower states of the perfect supercell, in the DFT code (144 atoms): 56 s on one H200.", "DD-r²SCAN relaxation and search for lower states, in the DFT code, 3 runs (144 atoms): 61 to 95 s each on one H100.", "r²SCAN relaxation and search for lower states of the perfect supercell, in the DFT code (144 atoms): 178 s on 16 vCPUs (AMD EPYC).", "r²SCAN relaxation and search for lower states, in the DFT code, 3 runs (144 atoms): 269 to 515 s each on 16 vCPUs (AMD EPYC 9755)."]}